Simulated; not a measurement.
{"formula": "BaP6N12H4", "space_group": "Fmm2", "property": "orbital make-up of the electronic states", "method": {"name": "r²SCAN, with Löwdin's projections of the states", "program": "our DFT code", "known_error": "In our tests on 61 crystals, our DFT code and VASP agreed within 0.05 eV on a centre and 1 point on a share nine times in ten, but another choice of orbitals often changes a share by 10 to 60% of itself, and typically moves a centre by 0.1 eV, or by 0.3 for an early metal's d and 0.7 for a metal's p."}, "notes": ["Our DFT code projects the states on free atoms' orbitals, made orthogonal by Löwdin's method, and our own script averages over energy, so counts and shares are approximate.", "A shell's centre is the mean energy of the middle 80% of its filled states, over all its element's atoms, and its marks are the means around their 10% and 90% points. Its count includes its share of the bonds, so a formally empty shell has one too.", "What a shell has below the lowest energy that is counted, as in the 2s bands of N, O and F, is left out, so its count can be short.", "Energies are from the valence-band top, and states are counted down to −12 eV, or −17 for Ba 5p. A shell may have gaps between its marks, so its centre is a mean and needn't be a level. Weight in a distant band can pull a mark far out, and the centre too.", "The shares of the highest filled and the lowest empty state are means over any states that are degenerate with them. Those within 0.3 eV can differ, since a flatter band nearby can outweigh that state.", "The empty d shell of Ba is projected on for the shares, and not for the counts.", "The d shell of Ba is wide enough to take in part of the neighbours' states, so its weight in the filled states can be too high.", "These states are calculated without spin–orbit coupling, which would split Ba 5p.", "The remaining notes are on the crystal's structure and ground state.", "The gap in r²SCAN is typically 20 to 30% too narrow, by our tests."], "caution": "Some of these results are doubtful; see the notes after them.", "structure": {"cell": {"a": 8.791, "b": 23.537, "c": 4.986}, "sites": [["Ba", "4a", 0, 0, 0.0004], ["P", "8c", 0, 0.2155, 0.4402], ["P", "16e", 0.163, 0.1019, 0.4876], ["N", "8c", 0, 0.0763, 0.5645], ["N", "8c", 0, 0.2293, 0.1239], ["N", "16e", 0.1469, 0.1735, 0.5135], ["N", "16e", 0.2052, 0.0824, 0.1876], ["H", "16e", 0.25, 0.1933, 0.0077]], "relaxed_in": "r²SCAN", "starting_structure": "a guess, made by putting other elements into another crystal's structure, and relaxing or resizing it with learned potentials"}, "values": {"filled_shells": {"Ba 5p": {"electrons_per_atom": 6.0, "centre_eV": -10.7, "lower_mark_eV": -11.0, "upper_mark_eV": -9.2}, "P 3p": {"electrons_per_atom": 1.5, "centre_eV": -6.83, "lower_mark_eV": -9.7, "upper_mark_eV": -2.5}, "N 2p": {"electrons_per_atom": 4.4, "centre_eV": -3.63, "lower_mark_eV": -8.8, "upper_mark_eV": -0.6}, "H 1s": {"electrons_per_atom": 0.4, "centre_eV": -7.38, "lower_mark_eV": -9.6, "upper_mark_eV": -5.0}}, "shares_within_0.3_eV_of_the_valence_band_top_percent": {"N 2p": 89, "P 3p": 2, "Ba 5d": 1, "the rest": 8}, "shares_within_0.3_eV_of_the_conduction_band_bottom_percent": {"P 3p": 44, "N 2p": 7, "H 1s": 6, "Ba 5d": 3, "the rest": 40}, "shares_of_the_highest_filled_state_percent": {"N 2p": 83, "P 3p": 1, "the rest": 16}, "shares_of_the_lowest_empty_state_percent": {"P 3p": 53, "N 2p": 6, "Ba 5d": 2, "H 1s": 1, "the rest": 38}}, "ground_state": {"method": "r²SCAN", "program": "our DFT code", "energy_above_hull_meV_per_atom": 0, "magnetic_order": "none"}, "notes_on_the_results": {"notes": ["The highest energy at which Ba 5p holds most of the states is −10.50 eV, with no empty range between that and the next filled states.", "The rest of the states lies in shells that aren't named, such as most elements' outer s, or in no orbital, as between the atoms. At the conduction-band bottom it is so large that the named shells are a poor description. Most metals' empty p shells aren't projected on, so their neighbours' counts and shares take in part of that weight."]}, "run_times": {"this_property": ["Our DFT code, r²SCAN single point with density of states, 2 runs (23 atoms, 6×6×6 k-mesh, 13×13×13 k-mesh for the density of states): 97 s to 1.9 min each on 16 vCPUs (Intel Xeon).", "Of these, the runs added for the analysis of the shells (methods run: r²SCAN) used 26 vCPU-minutes.", "Of these, the runs added for the analysis of the band edges (methods run: r²SCAN) used 30 vCPU-minutes.", "A calculation may also rest on runs that weren't added for it."]}}